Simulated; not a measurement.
{"material": "Pm-3m NiAl(110) on Fm-3m Cs₂SnCl₆(110)", "family": "metals on semiconductors and insulators", "design": {"substrate": "Cs2SnCl6", "film": "NiAl", "fit": 1}, "method": "One abrupt interface between two stoichiometric slabs in vacuum, at 0 K, with the film strained to the substrate. Indices are on the axes of each space group's standard setting. Each crystal was relaxed beforehand in r²SCAN+rVV10 in VASP. The learned potential PET-MAD ranked its faces and endings, and with D3 chose the arrangement, and but for magnetic metals and some other magnets set the film's thinning and inner displacements and each slab's far face, which DFT holds as they are. r²SCAN+rVV10 in our DFT code (PAW, 480 eV, dipole correction) relaxed up to 6 Å on each side of the interface, and the same atoms of each slab alone, for up to three pairs of endings. The values are those of the pair with the highest work of separation less the cost of its two cuts, which is the potential's less what the bare slabs gain in DFT. Band edges are those of the unstrained bulk crystals in HSE06, plus any spin–orbit shift from r²SCAN in VASP, lined up by the atoms' potentials in each slab's middle, and followed to the interface along any field there.", "check_against_measurements": {"summary": "The barriers were compared with published measurements on 249 pairs, whatever face was measured and with a pair's two barriers related by its measured gap, and were 0.45 eV off for electrons and 0.53 for holes (root mean square), with the largest misses on wide gaps. Their differences between two substrates under one metal beat predicting none, though for electrons only narrowly without the gaps of over 5 eV, but those between two metals on one substrate didn't: they were 0.44 eV off against 0.38, though 70% of those measured at 0.2 eV or more had the right sign. The works were compared with those of 62 pairs, mostly from liquid drops on ceramics or glass and then raised by 28% (the median by which the solid metals' calculated surface energies exceed their liquids' measured surface tensions), and were 0.76 J/m² too high on average, most of all on nitrides, SiC and diamond, and their differences were worse than predicting none (1.04 against 0.54 J/m²). The dipole is unchecked. Where two metals' barriers were calculated to differ by 0.65 eV or more, the measured difference was typically a third of that, so a ranking of metals is the calculation's, and may not hold in real contacts. The 25 electron barriers that were calculated at 0.6 eV or less, with 1.5 eV or more for holes, were 0.5 eV too low on average. About a fifth of the library was added after this comparison: most of its magnets, ordered alloys and semimetals, every crystal of over 24 atoms, and those with Pr, Nd or a noble gas. Eleven electron barriers with those metals, seven of them Cr's, were then 0.77 eV off, or 0.43 without Cr on BN, which was 2.2 eV too low. Three more were stopped unfinished.", "properties": {"electron barrier": {"bar": "missed, with an error in a change of substrate of 0.63 eV, against a bar of 0.40 and 1.31 for predicting no change", "least_change_taken_as_resolved": "0.65 eV"}, "hole barrier": {"bar": "missed, with an error in a change of substrate of 0.80 eV, against a bar of 0.40 and 1.71 for predicting no change", "least_change_taken_as_resolved": "0.8 eV"}}, "failed": {"a barrier's change between two metals on one substrate": "an error of 0.44 eV, against a bar of 0.40 and 0.38 for predicting no change", "work of separation": "an error in a change of 1.04 J/m², against a bar of 0.45 and 0.54 for predicting no change"}}, "known_limit": "Against measurements of liquid metals on crystals with a gap, this method's works of separation did worse than predicting no change. They are those of ideal, clean faces, and can be many times the measured ones, above all on diamond, SiC and nitrides. Our DFT code often warns that a k-mesh, which is shifted off Γ, lacks the crystal's symmetry. For 107 bulk crystals with that warning, the HSE06 gaps were within 0.1 eV of VASP's. Its effect on the slabs is untested.", "warnings": ["Nothing tests how far the two crystals would react in time, or whether this interface could be grown. Other faces, endings or oxygen contents can give very different values."], "caution": "Some of these results are doubtful; see the notes after them.", "substrate": {"formula": "Cs2SnCl6", "space_group": "Fm-3m", "lattice_lengths_A": [10.288, 10.288, 10.288], "face": "(110)", "cells_in_the_ending": 1, "outer_planes_before_relaxing": "Cl₂, Cs₂SnCl₂ at 1.7 Å (the cut goes through a plane of Cl₄, and leaves it partly filled, with Cl₂)", "on_the_relaxed_bare_face": "each element's outermost atom lies at a depth of 0.0 Å for Cl, 1.7 Å for Sn and 1.8 Å for Cs", "hse06_gap_eV": 3.92, "r2scan_rvv10_gap_without_spin_orbit_coupling_eV": 3.06, "spin_orbit_coupling_included": true, "bare_ionisation_energy_eV": 8.21, "bare_electron_affinity_eV": 4.29}, "film": {"formula": "NiAl", "space_group": "Pm-3m", "lattice_lengths_A": [2.857, 2.857, 2.857], "face": "(110)", "cells_in_the_ending": 1, "outer_planes_before_relaxing": "NiAl, NiAl at 2.0 Å", "on_the_relaxed_bare_face": "each element's outermost atom lies at a depth of 0.0 Å for Al and 0.1 Å for Ni", "note": "The lattice lengths are the unstrained crystal's, and the bare levels the strained film's.", "bare_work_function_eV": 4.92}, "fit": "6 cells of NiAl(110) on 1 of Cs₂SnCl₆(110), with [1-12] along [1-10], in 74.8 Å² and 117 atoms; the film is strained by +3.9% and +3.9% in the plane and −1.9% along its normal", "values": {"electron_barrier_eV": 0.14, "hole_barrier_eV": 3.78, "work_of_separation_J_per_m2": 0.57, "shortest_distance_across_A": 2.29, "interface_dipole_eV": 0.5}, "standard_errors": {"electron_barrier_eV": 0.2, "hole_barrier_eV": 0.2, "interface_dipole_eV": 0.2}, "definitions": {"electron_barrier_eV": "The substrate's conduction edge less the Fermi level.", "hole_barrier_eV": "The Fermi level less the substrate's valence edge.", "work_of_separation_J_per_m2": "The energy to part the interface into two relaxed slabs, with the film still strained.", "shortest_distance_across_A": "The shortest distance between an atom of the substrate and one of the film.", "interface_dipole_eV": "How far joining raises the film's levels against the substrate's, from where a common vacuum level puts them.", "standard_errors": "Rough allowances for tied endings, a field in a slab, charge in r²SCAN's bands or a semimetal's gap on the k-mesh. They aren't statistical, and leave out the method's own error."}, "search": ["the learned potential PET-MAD, with D3's dispersion, relaxed 32 placings, and has a work of separation of 0.58 J/m² for this one", "Cs₂SnCl₆ ends, before relaxing and in one cell of its face, in Cl₂, Cs₂SnCl₂ at 1.7 Å (the cut goes through a plane of Cl₄, and leaves it partly filled, with Cl₂)", "NiAl ends, before relaxing and in one cell of its face, in NiAl, NiAl at 2.0 Å"], "other_endings": [], "bonding": "shortest distance across 2.29 Å (Al–Cl, the film's atom first); contacts within 1.17 times their covalent radii and 0.7 Å of both atoms' shortest: Al–Cl 4.0 per nm² at 2.29–2.35 Å, Ni–Cl 5.3 per nm² at 2.48–2.64 Å", "structure": {"cell_A": [[7.274, 0.0, 0.0], [0.0, 10.288, 0.0], [0.0, 0.0, 44.8]], "symbols": "Cl Cl Cs Cs Sn Cl Cl Cl Cl Cl Cl Cs Cs Sn Cl Cl Cl Cl Cl Cl Cs Cs Sn Cl Cl Cl Cl Cl Cl Cs Cs Sn Cl Cl Cl Cl Cl Cl Cs Cs Sn Cl Cl Cl Cl Ni Al Ni Al Ni Al Ni Al Ni Al Ni Al Ni Al Ni Al Ni Al Ni Al Ni Al Ni Al Ni Al Ni Al Ni Al Ni Al Ni Al Ni Al Ni Al Ni Al Ni Al Ni Al Ni Al Ni Al Ni Al Ni Al Ni Al Ni Al Ni Al Ni Al Ni Al Ni Al Ni Al Ni Al Ni Al Ni Al", "substrate_atoms": 45, "positions_from_the_learned_potential_A": [[5.51, 0.0, 7.26], [1.76, 10.28, 7.26], [3.64, 2.47, 9.02], [3.64, 7.82, 9.02], [7.27, 10.29, 8.92], [7.27, 7.83, 8.98], [0.0, 2.45, 8.99], [1.71, 10.28, 10.71], [5.56, 10.28, 10.71], [1.92, 5.15, 10.87], [5.35, 5.14, 10.87], [0.0, 7.73, 12.61], [0.0, 2.56, 12.61], [3.64, 5.15, 12.63], [3.63, 2.69, 12.62], [3.64, 7.6, 12.62], [5.37, 5.14, 14.36], [1.9, 5.14, 14.36], [5.54, 0.0, 14.53], [1.73, 0.0, 14.53], [3.64, 2.57, 16.26], [3.64, 7.72, 16.26], [0.0, 0.0, 16.26], [0.0, 7.84, 16.26], [0.0, 2.45, 16.26], [1.73, 0.0, 18.0], [5.54, 0.0, 18.0], [1.9, 5.14, 18.17], [5.37, 5.14, 18.17], [0.0, 7.74, 19.91], [0.0, 2.57, 19.76], [3.64, 5.13, 19.89], [3.64, 2.69, 19.92], [3.63, 7.57, 19.96], [5.37, 5.11, 21.7], [1.9, 5.1, 21.7], [5.41, 10.28, 21.69], [1.83, 0.07, 21.72], [3.67, 2.55, 23.5], [3.6, 7.76, 23.52], [7.23, 0.3, 23.39], [0.06, 8.13, 23.85], [6.43, 3.44, 25.71], [1.86, 0.52, 25.94], [5.2, 10.12, 25.79], [1.31, 8.72, 37.43], [1.31, 1.01, 37.54], [0.1, 0.15, 35.51], [2.52, 9.58, 35.56], [1.31, 8.73, 33.58], [1.31, 1.01, 33.57], [0.08, 0.15, 31.59], [2.53, 9.58, 31.61], [1.29, 8.72, 29.67], [1.35, 1.0, 29.65], [0.14, 0.15, 27.82], [2.52, 9.41, 27.71], [1.31, 3.58, 37.43], [1.31, 6.15, 37.54], [0.1, 5.3, 35.51], [2.52, 4.44, 35.56], [1.31, 3.58, 33.58], [1.31, 6.15, 33.57], [0.1, 5.28, 31.6], [2.52, 4.43, 31.61], [1.32, 3.58, 29.64], [1.33, 6.15, 29.66], [0.17, 5.35, 27.79], [2.56, 4.46, 27.64], [3.74, 0.15, 37.43], [3.74, 2.72, 37.54], [2.52, 1.87, 35.51], [4.95, 1.01, 35.56], [3.73, 0.15, 33.58], [3.73, 2.72, 33.57], [2.54, 1.87, 31.59], [4.95, 1.01, 31.58], [3.71, 0.13, 29.59], [3.75, 2.75, 29.62], [2.54, 1.96, 27.75], [4.9, 1.06, 27.72], [3.74, 5.29, 37.43], [3.74, 7.87, 37.54], [2.52, 7.01, 35.51], [4.95, 6.15, 35.56], [3.73, 5.3, 33.58], [3.73, 7.87, 33.57], [2.52, 7.02, 31.61], [4.95, 6.15, 31.62], [3.76, 5.29, 29.69], [3.75, 7.83, 29.64], [2.52, 6.96, 27.74], [4.93, 6.17, 27.68], [6.16, 1.87, 37.43], [6.16, 4.44, 37.54], [4.95, 3.58, 35.51], [0.1, 2.72, 35.56], [6.16, 1.87, 33.58], [6.16, 4.44, 33.57], [4.95, 3.58, 31.59], [0.09, 2.72, 31.6], [6.2, 1.85, 29.58], [6.16, 4.44, 29.61], [4.91, 3.6, 27.69], [0.14, 2.76, 27.69], [6.16, 7.01, 37.43], [6.16, 9.58, 37.54], [4.95, 8.72, 35.51], [0.1, 7.87, 35.56], [6.16, 7.01, 33.58], [6.16, 9.58, 33.57], [4.95, 8.74, 31.6], [0.09, 7.87, 31.62], [6.16, 7.02, 29.67], [6.14, 9.56, 29.59], [4.9, 8.63, 27.7], [0.12, 7.8, 27.67]], "relaxed_positions_A": [[5.51, 0.0, 7.26], [1.76, 10.28, 7.26], [3.64, 2.47, 9.02], [3.64, 7.82, 9.02], [7.27, 10.29, 8.92], [7.27, 7.83, 8.98], [0.0, 2.45, 8.99], [1.71, 10.28, 10.71], [5.56, 10.28, 10.71], [1.92, 5.15, 10.87], [5.35, 5.14, 10.87], [0.0, 7.73, 12.61], [0.0, 2.56, 12.61], [3.64, 5.15, 12.63], [3.63, 2.69, 12.62], [3.64, 7.6, 12.62], [5.37, 5.14, 14.36], [1.9, 5.14, 14.36], [5.54, 0.0, 14.53], [1.73, 0.0, 14.53], [3.64, 2.57, 16.26], [3.64, 7.72, 16.26], [0.0, 0.0, 16.26], [0.0, 7.84, 16.26], [0.0, 2.45, 16.26], [1.73, 0.0, 18.0], [5.54, 0.0, 18.0], [1.9, 5.14, 18.17], [5.37, 5.14, 18.17], [0.0, 7.76, 19.99], [-0.0, 2.56, 19.82], [3.64, 5.13, 19.91], [3.64, 2.69, 19.91], [3.63, 7.56, 19.96], [5.37, 5.1, 21.69], [1.9, 5.1, 21.68], [5.39, 10.31, 21.67], [1.84, 0.07, 21.71], [3.64, 2.55, 23.6], [3.58, 7.77, 23.62], [7.22, 0.3, 23.39], [0.01, 8.12, 23.76], [6.54, 3.36, 25.6], [1.8, 0.44, 25.9], [5.13, 10.21, 25.64], [1.32, 8.72, 37.42], [1.32, 1.01, 37.53], [0.11, 0.15, 35.5], [2.53, 9.58, 35.55], [1.32, 8.72, 33.58], [1.32, 1.01, 33.56], [0.09, 0.15, 31.56], [2.53, 9.6, 31.59], [1.3, 8.73, 29.64], [1.36, 1.01, 29.64], [0.17, 0.17, 27.8], [2.54, 9.39, 27.68], [1.32, 3.58, 37.42], [1.32, 6.15, 37.53], [0.11, 5.29, 35.5], [2.53, 4.43, 35.55], [1.32, 3.58, 33.58], [1.32, 6.15, 33.56], [0.1, 5.28, 31.59], [2.53, 4.43, 31.59], [1.33, 3.59, 29.59], [1.34, 6.15, 29.66], [0.18, 5.37, 27.77], [2.56, 4.46, 27.59], [3.75, 0.15, 37.42], [3.75, 2.72, 37.53], [2.53, 1.86, 35.5], [4.96, 1.01, 35.55], [3.74, 0.15, 33.58], [3.74, 2.72, 33.56], [2.55, 1.87, 31.59], [4.96, 1.01, 31.55], [3.72, 0.13, 29.54], [3.75, 2.74, 29.59], [2.54, 1.94, 27.72], [4.92, 1.04, 27.66], [3.75, 5.29, 37.42], [3.75, 7.86, 37.53], [2.53, 7.01, 35.5], [4.96, 6.15, 35.55], [3.74, 5.29, 33.58], [3.74, 7.86, 33.56], [2.51, 7.04, 31.62], [4.96, 6.15, 31.59], [3.74, 5.29, 29.65], [3.75, 7.83, 29.63], [2.52, 6.95, 27.75], [4.92, 6.16, 27.64], [6.17, 1.86, 37.42], [6.17, 4.43, 37.53], [4.96, 3.58, 35.5], [0.11, 2.72, 35.55], [6.17, 1.87, 33.58], [6.17, 4.44, 33.56], [4.96, 3.58, 31.57], [0.1, 2.72, 31.57], [6.21, 1.85, 29.53], [6.16, 4.44, 29.58], [4.92, 3.59, 27.67], [0.14, 2.77, 27.63], [6.17, 7.01, 37.42], [6.17, 9.58, 37.53], [4.96, 8.72, 35.5], [0.11, 7.86, 35.55], [6.17, 7.01, 33.58], [6.17, 9.58, 33.56], [4.95, 8.74, 31.58], [0.09, 7.87, 31.59], [6.16, 7.0, 29.64], [6.14, 9.56, 29.58], [4.91, 8.63, 27.7], [0.13, 7.8, 27.65]], "largest_force_eV_per_A": 0.034}, "notes_on_the_results": {"warnings": ["Cs₂SnCl₆'s bare levels, and so the dipole, are those of its partly filled plane, and may be far from a real surface's. So may the line-up, where the crystals hardly bond.", "The Fermi level has reached r²SCAN's own conduction band, whose carriers hold it back, so the barriers are less sure. The edges are read just behind the relaxed atoms.", "The joined cell has rearranged, moving an atom of Cl in Cs₂SnCl₆ by 2.4 Å, and another search could end elsewhere.", "The crystals have begun to react or mix, and the values include that. These atoms have lost at least half of their shortest bonds to their own crystal, and are bonded to the other: 1 Cl of Cs₂SnCl₆ (from Sn to Al)."]}, "run_times": ["structure search with the learned potential PET-MAD and D3 (117 atoms): 151 s on 16 vCPUs (Intel Xeon).", "r²SCAN+rVV10 potentials and edges of a bulk crystal in our DFT code (9 atoms): 6 s on 16 vCPUs (AMD EPYC).", "HSE06 band edges of a bulk crystal in our DFT code (9 atoms): 10 s on 16 vCPUs (AMD EPYC).", "r²SCAN+rVV10 relaxation of a slab in our DFT code, 3 runs (45 to 117 atoms): 33 to 207 s each on 16 vCPUs (AMD EPYC, Intel Xeon).", "r²SCAN+rVV10 single point of a slab in our DFT code, 3 runs (45 to 117 atoms): 50 to 556 s each on 16 vCPUs (AMD EPYC)."]}